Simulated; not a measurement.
{"formula": "La3As2", "space_group": "R-3m", "property": "magnetic ground state among collinear orders", "method": {"name": "r²SCAN+rVV10", "program": "dft", "known_error": "On metals with no moment on V to Ni or in an f shell in our tests, it told rightly whether a magnet has a net moment or is an antiferromagnet in 4 of 7, gave moments to 7 of 18 that have no magnetic order, and made weak magnets' moments several times too large. Its competing phases and elements may have used any of our builds. Put on one zero, their energies agreed within 0.13 meV per atom in nine of ten, but about one magnetic run in fifty ended in another state."}, "notes": ["The moments are spins alone, and a site's is that within a sphere whose radius is about 0.4 of its atom's shortest bond.", "A label such as La2 counts that element's sites, in the structure's order.", "r²SCAN+rVV10 can give a metal moments that are too large, or that the real one lacks, and can choose the wrong order."], "caution": "Some of these results are doubtful; see the notes after them.", "values": {"magnetic_order": "antiferromagnetic", "kind_of_order_is_decided_in_this_method": true, "net_moment_μB_per_formula_unit": 0.0, "site_moments_μB": {"La2": [0.29, -0.29]}, "list_of_orders": [{"order": "the ground state's order (spins opposed in all of the La2–La2 pairs at 7.42 Å and none at 7.46 Å)", "energy_meV_per_magnetic_atom": -10.2}, {"order": "parallel spins", "energy_meV_per_magnetic_atom": 0}, {"order": "no moments", "energy_meV_per_magnetic_atom": 170}]}, "structure": {"cell": {"a": 4.309, "c": 30.78}, "sites": [["La", "3a", 0, 0, 0], ["La", "6c", 0, 0, 0.2198], ["As", "6c", 0, 0, 0.3924]], "relaxed_in": "r²SCAN+rVV10", "starting_structure": "a guess, made by putting other elements into a known structure and scaling its cell"}, "ground_state": {"method": "r²SCAN+rVV10", "program": "dft", "energy_above_hull_meV_per_atom": 59}, "notes_on_the_results": {"notes": ["By their coarse meshes of k-points, the list's energies can be several meV off.", "Spins are parallel out to 7.35 Å, and opposed in all of the La2–La2 pairs at 7.42 Å and in none at 7.46 Å. The spins form (001) layers 3.3 to 7.0 Å apart, two up and two down.", "This is the lowest state found from 14 collinear starts. The list's distances and energies, per magnetic atom, are from rougher runs with fewer k-points, on the structure relaxed from parallel spins. With the full k-points, and relaxed only where that promised a gain, this state lies 10.1 meV per magnetic atom below parallel spins. Relaxing this order promised next to no gain, so its structure is the one to which the parallel start relaxed. The atoms that count as magnetic here are 2/3 of the La."]}}